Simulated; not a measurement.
{"series": "Adsorption of OHx on bare CoSi₂(111), ending in a Si–Co–Si trilayer", "what_changes": "the number of H", "about": "These values are gathered from the members' own records, and the series may have further members that aren't given here. A pair of members is compared in the methods that have both. The methods disagree on it if two put it in opposite orders, each by more than any stated margin, and it's otherwise too close to tell if one is within that margin. Signs are counted likewise. A percentage is null where the mean size is within the margin. Agreement between methods doesn't show that they're right.", "quantities": [{"quantity": "adsorption energy, in eV", "methods_and_checks": ["Plane-wave PAW DFT, with one adsorbate in a periodic slab's cell. A learned potential proposed the poses, r²SCAN+rVV10 relaxed the best, and the other functionals took its lowest structure, which they relaxed again on metals and left as it was elsewhere, so another form may be lower in them. Each value is for the lowest structure found in which the adsorbate stays whole, counted from the clean slab and the free adsorbate, and is negative for binding. A member that reacted in every start, or in effect in its lowest structure, is missing. Reactions weren't searched for and no barrier was calculated, so a member with no remark on a lower product may be only metastable too. Members can also differ in their cell, as each one's coverage shows, and unlike surfaces in their slab's thickness and in how fully they're ended."], "members": [{"member": "O", "note": "0.9 per nm²; O bonded to the surface's Si at 1.71 Å, with 3 Co–Si bonds of the slab opened; its class is unchecked against measurements", "r²SCAN+rVV10": -5.88, "rev-vdW-DF2": -5.92, "vdW-DF2": -5.46, "RPBE": -5.23}, {"member": "OH", "note": "0.9 per nm²; O bonded to the surface's Si at 1.71 Å; its class is unchecked against measurements", "r²SCAN+rVV10": -3.92, "rev-vdW-DF2": -3.86, "vdW-DF2": -3.37, "RPBE": -3.38}, {"member": "H2O", "note": "0.9 per nm²; O bonded to the surface's Si at 1.99 Å; its class is unchecked against measurements", "r²SCAN+rVV10": -0.53, "rev-vdW-DF2": -0.36, "vdW-DF2": -0.16, "RPBE": -0.06}], "agreement": {"margin": 0.05, "all methods": {"on_each_member's_sign": {"agree": 3, "disagree": 0}, "on_each_pair's_order": {"agree": 3, "disagree": 0}}, "rev-vdW-DF2 against r²SCAN+rVV10": {"on_each_member's_sign": {"agree": 3, "disagree": 0}, "on_each_pair's_order": {"agree": 3, "disagree": 0}, "mean_difference": 0.0633, "mean_absolute_difference_as_percent_of_the_mean_size": 2.6, "mean_absolute_difference_in_changes_between_members_as_percent_of_their_mean_size": 3.9}, "vdW-DF2 against r²SCAN+rVV10": {"on_each_member's_sign": {"agree": 3, "disagree": 0}, "on_each_pair's_order": {"agree": 3, "disagree": 0}, "mean_difference": 0.447, "mean_absolute_difference_as_percent_of_the_mean_size": 13.0, "mean_absolute_difference_in_changes_between_members_as_percent_of_their_mean_size": 3.4}, "RPBE against r²SCAN+rVV10": {"on_each_member's_sign": {"agree": 3, "disagree": 0}, "on_each_pair's_order": {"agree": 3, "disagree": 0}, "mean_difference": 0.553, "mean_absolute_difference_as_percent_of_the_mean_size": 16.1, "mean_absolute_difference_in_changes_between_members_as_percent_of_their_mean_size": 3.4}}}]}